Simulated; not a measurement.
{"formula": "K3GdAt6", "space_group": "C2", "property": "magnetic ordering temperature, exchange couplings and magnons", "method": {"name": "r²SCAN+rVV10 fit to collinear orders' energies, with a classical Monte Carlo", "program": "The DFT code and UppASD 6.0.2", "known_error": "Our tests had too few crystals with such spins to give its error."}, "notes": ["These values belong to the calculated collinear order, which may well not be the real one, and another order would have others.", "The couplings are from the energies of collinear orders, with the relaxed crystal held. 12 runs were made, in cells of up to 40 atoms. The k-meshes have 9 to 12 points.", "The Curie–Weiss temperature is much rougher than an ordering temperature, and can have the wrong sign where couplings compete.", "With the same couplings, quantum spins S would have mean-field and Curie–Weiss temperatures (S + 1)/S times as large as these classical ones.", "The model leaves out the spins' dipolar energy, which matters where they order at a few kelvin.", "The values leave out spin–orbit coupling.", "The remaining notes are on the crystal's structure and ground state.", "Nearly all the compounds of At from which the hull is built are copies of like elements' compounds, so a missing competing phase is likelier than usual.", "Spin–orbit coupling, left out unless a result names it, is strong in At. In our r²SCAN tests it raised four astatides' formation energies by 0.2 eV per At atom, lowered KAtF₄'s by as much, and narrowed the astatides' gaps by up to 0.9 eV.", "The gap in r²SCAN+rVV10 is typically 20 to 30% too narrow, by our tests.", "With spin–orbit coupling a gap in r²SCAN+rVV10 is usually too narrow, so it needn't be nearer the real one than the gap without.", "r²SCAN+rVV10 can choose the wrong magnetic order, or give one to a crystal that really has none."], "caution": "Some of these results are doubtful; see the notes after them.", "values": {"curie_temperature_K": null}, "structure": {"cell": {"a": 8.611, "b": 14.728, "c": 8.3, "beta": 111.3}, "sites": [["K", "2a", 0, 0, 0], ["K", "2a", 0, 0.333, 0], ["K", "2b", 0, 0.8474, 0.5], ["Gd", "2a", 0, 0.6664, 0], ["At", "4c", 0.2128, 0.6636, 0.7592], ["At", "4c", 0.2401, 0.8146, 0.2429], ["At", "4c", 0.2337, 0.5185, 0.2477]], "relaxed_in": "r²SCAN+rVV10", "starting_structure": "a guess, made by putting other elements into another crystal's structure, with its cell estimated from like compounds, by learned potentials and a fit to DFT's volumes"}, "ground_state": {"method": "r²SCAN+rVV10", "program": "dft", "energy_above_hull_meV_per_atom": 39, "magnetic_order": "ferromagnetic", "kind_of_order_is_decided_in_this_method": false}, "notes_on_the_results": {"notes": ["The fit is too poor for any of the figures below to be given as a value. Such a misfit comes from couplings of more than two spins, from orbitals that are filled differently in different orders, or from longer couplings than could be fitted.", "They are fitted to E = −Σ J e·e over pairs of unit vectors, so a positive J favours parallel spins. There are 3 couplings, out to 8.6 Å, which take in those of longer bonds. Of the couplings, 2 are too small to tell from none, and taken as none. The fit misses the energies by 0.02 meV per spin, where those energies span 0.06 meV per spin. The spins are Gd 7.0 μB, by the orders' net moments.", "The chief couplings in meV, each with the first atom's number of such neighbours: Gd–Gd −0.02 (2 at 8.30 Å).", "All of one atom's couplings add up to: Gd −0.04 meV.", "Cooled in UppASD, the model ends in a spiral or canted state, 0.04 meV per spin below this order. In that state the Gd–Gd pairs at 8.30 Å that are parallel in this order have a mean cosine of −1.00.", "In a classical Monte Carlo (UppASD) it is disordered even at a twenty-fifth of the 0.15 K of mean field, so no ordering temperature or magnons are given. Its couplings of over a twentieth of the strongest join the spins only into chains. The Curie–Weiss temperature is −0.15 K for these classical spins.", "The remaining notes are on the crystal's structure and ground state.", "The magnetic order is undecided, since the lowest states are too close to rank with confidence. The spins lie 8.3 Å or more apart and hardly couple, so they would be paramagnetic at all but the lowest temperatures."]}, "run_times": {"this_property": ["r²SCAN+rVV10 single point, 12 runs (spin-polarised): from 95 s (20 atoms, 12 k-points) to 5.0 min (40 atoms, 9 k-points) on 16 vCPUs (Intel Xeon), summing to 33 min.", "UppASD, classical Heisenberg Monte Carlo temperature scan with the model's ground state (1 spin and 1 coupling per cell, supercells of some thousands of spins): 17 s on 16 vCPUs (AMD EPYC).", "Together these used 9.0 vCPU-hours."]}}